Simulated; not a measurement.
{"formula": "Mg13Mn", "space_group": "C2/m", "property": "Bader charges", "method": {"name": "r²SCAN, with Bader's analysis of the density", "program": "our DFT code", "known_error": "In our tests on over 100 crystals, our DFT code's and VASP's mean charges of an element differed by 0.01 e in the median, and by about 0.3 e at most, in perchlorates, where our DFT code's match a calculation with all the electrons."}, "notes": ["A Bader charge is not an oxidation state: in a salt it's usually smaller, and in an alloy it also counts how the atoms share the space.", "Our own script averages the atoms' charges, and gives any maximum of the density on a bond between two like atoms of a non-metal or metalloid to those atoms.", "Electrons between the atoms, as in an electride, count as an atom's unless the density has a maximum there.", "The remaining notes are on the crystal's structure and ground state.", "r²SCAN can give a metal moments that are too large, or that the real one lacks, and can choose the wrong order."], "caution": "Some of these results are doubtful; see the notes after them.", "values": {"mean_charges_e": {"Mg": null, "Mn": -6.83}, "mean_basin_volumes_Å3": {"Mg": 16.6, "Mn": 81.4}, "electrons_outside_the_atoms_per_formula_unit": null}, "structure": {"cell": {"a": 12.634, "b": 8.781, "c": 5.722, "beta": 101.84}, "sites": [["Mg", "2a", 0, 0, 0], ["Mg", "4i", 0.2168, 0, 0.367], ["Mg", "4i", 0.3894, 0, 0.0925], ["Mg", "8j", 0.0796, 0.2964, 0.3166], ["Mg", "8j", 0.1734, 0.1729, 0.81], ["Mn", "2c", 0, 0, 0.5]], "relaxed_in": "r²SCAN", "starting_structure": "a guess, made by putting other elements into another crystal's structure, and relaxing or resizing it with learned potentials"}, "ground_state": {"method": "r²SCAN", "program": "our DFT code", "energy_above_hull_meV_per_atom": 35, "magnetic_order": "antiferromagnetic"}, "notes_on_the_results": {"notes": ["The density has maxima away from the nuclei, whose 1.30 electrons per formula unit belong to no atom.", "Some are so faint that a small change of the density could remove them. Mg has +0.63 e with them and about +0.53 without, so its charge is not settled.", "The basins leave out 4% of the cell, where the density is under 0.001 electrons per bohr³ or belongs to no atom."]}, "run_times": {"this_property": ["Our DFT code, r²SCAN single point with Bader charges (28 atoms, 192 k-points, spin-polarised): 2.3 min on 16 vCPUs (AMD EPYC)."]}}